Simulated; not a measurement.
{"material": "Fm-3m LiCl(100) on I-42m Zr₃GeO₈(001)", "family": "junctions of semiconductors and insulators", "design": {"substrate": "Zr3GeO8", "film": "LiCl", "fit": 1}, "method": "One abrupt interface between two stoichiometric slabs in vacuum, at 0 K, with the film strained to the substrate. Indices are on the axes of each space group's standard setting. Each crystal was relaxed beforehand in r²SCAN+rVV10 in VASP. The learned potential PET-MAD ranked its faces and endings, and with D3 chose the arrangement, and but for magnetic metals and some other magnets set the film's thinning and inner displacements and each slab's far face, which DFT holds as they are. r²SCAN+rVV10 in our DFT code (PAW, 480 eV, dipole correction) relaxed up to 6 Å on each side of the interface, and the same atoms of each slab alone, for up to three pairs of endings. The values are those of the pair with the highest work of separation less the cost of its two cuts, which is the potential's less what the bare slabs gain in DFT. Band edges are those of the unstrained bulk crystals in HSE06, plus any spin–orbit shift from r²SCAN in VASP, lined up by the atoms' potentials in each slab's middle, and followed to the interface along any field there.", "check_against_measurements": {"summary": "The valence offsets were compared with published measurements on 103 pairs, whatever face was measured, and the conduction offsets on 40, many of them derived from measured gaps. They were 0.91 and 0.93 eV off (root mean square). Half of the valence offsets were within 0.38 eV, but 19 missed by over 1 eV, and the worst by 3.9 eV. Sorted afterwards, those with a face that is said to be made neutral by a partly filled plane, or with a warning of a field, did no better than predicting no change, and those with a gap of over 6 eV were about 1.2 eV off. The work and the dipole are unchecked. About a fifth of the library was added after this comparison: most of its magnets, ordered alloys and semimetals, every crystal of over 24 atoms, and those with Pr, Nd or a noble gas.", "properties": {"valence offset": {"bar": "missed, with a mean error in a change of 0.92 eV, against a bar of 0.35 and 1.76 for predicting no change", "least_change_taken_as_resolved": "0.95 eV"}, "conduction offset": {"bar": "missed, with a mean error in a change of 0.70 eV, against a bar of 0.35 and 1.42 for predicting no change", "least_change_taken_as_resolved": "0.95 eV"}}}, "known_limit": "Our DFT code often warns that a k-mesh, which is shifted off Γ, lacks the crystal's symmetry. For 107 bulk crystals with that warning, the HSE06 gaps were within 0.1 eV of VASP's. Its effect on the slabs is untested.", "warnings": ["Nothing tests how far the two crystals would react in time, or whether this interface could be grown. Other faces, endings or oxygen contents can give very different values."], "substrate": {"formula": "Zr3GeO8", "space_group": "I-42m", "lattice_lengths_A": [5.009, 5.009, 10.454], "face": "(001)", "cells_in_the_ending": 1, "outer_planes_before_relaxing": "O₂, ZrGe at 0.9 Å, O₂ at 1.9 Å, O₂ at 2.6 Å", "on_the_relaxed_bare_face": "each element's outermost atom lies at a depth of 0.0 Å for O, 0.7 Å for Ge and 0.9 Å for Zr", "hse06_gap_eV": 5.72, "r2scan_rvv10_gap_without_spin_orbit_coupling_eV": 4.58, "spin_orbit_coupling_included": true, "bare_ionisation_energy_eV": 8.66, "bare_electron_affinity_eV": 2.94}, "film": {"formula": "LiCl", "space_group": "Fm-3m", "lattice_lengths_A": [5.083, 5.083, 5.083], "face": "(100)", "cells_in_the_ending": 1, "outer_planes_before_relaxing": "LiCl, LiCl at 2.5 Å", "on_the_relaxed_bare_face": "each element's outermost atom lies at a depth of 0.0 Å for Cl and 0.2 Å for Li", "note": "The lattice lengths are the unstrained crystal's, and the bare levels the strained film's.", "hse06_gap_eV": 7.89, "r2scan_rvv10_gap_without_spin_orbit_coupling_eV": 7.33, "spin_orbit_coupling_included": false, "bare_ionisation_energy_eV": 7.88, "bare_electron_affinity_eV": -0.02}, "fit": "2 cells of LiCl(100) on 1 of Zr₃GeO₈(001), with [010] along [100], in 25.1 Å² and 80 atoms; the film is strained by −1.5% and −1.5% in the plane and +1.2% along its normal", "values": {"valence_offset_eV": 0.12, "conduction_offset_eV": 2.3, "work_of_separation_J_per_m2": 1.04, "shortest_distance_across_A": 1.92, "interface_dipole_eV": -0.66, "alignment": "between types I and II, as the two valence edges are nearly level"}, "standard_errors": {"valence_offset_eV": 0.08, "conduction_offset_eV": 0.08, "shortest_distance_across_A": 0.01}, "definitions": {"valence_offset_eV": "The film's valence edge less the substrate's.", "conduction_offset_eV": "The film's conduction edge less the substrate's.", "work_of_separation_J_per_m2": "The energy to part the interface into two relaxed slabs, with the film still strained.", "shortest_distance_across_A": "The shortest distance between an atom of the substrate and one of the film.", "interface_dipole_eV": "How far joining raises the film's levels against the substrate's, from where a common vacuum level puts them.", "standard_errors": "Rough allowances for tied endings, a field in a slab, charge in r²SCAN's bands or a semimetal's gap on the k-mesh. They aren't statistical, and leave out the method's own error."}, "search": ["the learned potential PET-MAD, with D3's dispersion, relaxed 32 placings of 2 pairs of endings, and has a work of separation of 1.04 J/m² for this one", "Zr₃GeO₈ ends, before relaxing and in one cell of its face, in O₂, ZrGe at 0.9 Å, O₂ at 1.9 Å, O₂ at 2.6 Å", "LiCl ends, before relaxing and in one cell of its face, in LiCl, LiCl at 2.5 Å"], "other_endings": ["in the same DFT with Zr₃GeO₈ ending in O₂, Zr₂ at 1.0 Å, O₂ at 1.9 Å, O₂ at 2.6 Å, which ranks 0.01 J/m² behind: valence offset +0.28 eV, conduction offset +2.46 eV, dipole −0.66 eV and work of separation 1.03 J/m², with a bare ionisation energy of 8.82 eV for Zr₃GeO₈ and Li–O nearest across (its joined cell's furthest atom, of O, moved 0.25 Å)", "another pair of endings ties with the first, in this ranking or in the potential's alone, so its values could have come first"], "bonding": "shortest distance across 1.92 Å (Li–O, the film's atom first); contacts within 1.17 times their covalent radii and 0.7 Å of both atoms' shortest: Li–O 8.0 per nm² at 1.92 Å, Cl–Zr 8.0 per nm² at 3.21 Å", "structure": {"cell_A": [[5.009, 0.0, 0.0], [0.0, 5.009, 0.0], [0.0, 0.0, 53.76]], "symbols": "O O Zr Zr O O O O Zr Ge O O O O Zr Zr O O O O Zr Ge O O O O Zr Zr O O O O Zr Ge O O O O Zr Zr O O O O Zr Ge O O Li Cl Li Cl Li Cl Li Cl Li Cl Li Cl Li Cl Li Cl Li Cl Li Cl Li Cl Li Cl Li Cl Li Cl Li Cl Li Cl", "substrate_atoms": 48, "positions_from_the_learned_potential_A": [[1.16, 1.18, 6.88], [3.84, 3.85, 6.88], [5.0, 2.51, 7.83], [2.5, 0.01, 7.83], [3.5, 1.51, 8.73], [1.5, 3.51, 8.72], [1.07, 1.08, 9.55], [3.94, 3.93, 9.55], [2.5, 2.51, 10.44], [5.01, 0.0, 10.46], [1.08, 3.93, 11.38], [3.93, 1.08, 11.37], [3.49, 3.49, 12.12], [1.52, 1.52, 12.12], [2.5, 0.0, 13.07], [0.0, 2.5, 13.07], [0.99, 4.02, 14.02], [4.02, 0.99, 14.02], [3.57, 3.57, 14.75], [1.44, 1.44, 14.75], [0.0, 0.0, 15.68], [2.5, 2.5, 15.68], [3.57, 1.44, 16.62], [1.44, 3.57, 16.62], [0.99, 0.99, 17.35], [4.02, 4.02, 17.35], [0.0, 2.5, 18.3], [2.5, 0.0, 18.3], [3.49, 1.52, 19.25], [1.52, 3.49, 19.25], [1.07, 1.07, 19.97], [3.94, 3.94, 19.97], [2.5, 2.5, 20.91], [0.0, 0.0, 20.91], [1.07, 3.94, 21.84], [3.94, 1.07, 21.84], [3.48, 3.48, 22.6], [1.53, 1.52, 22.6], [2.51, 0.0, 23.53], [5.0, 2.5, 23.53], [1.0, 4.01, 24.44], [4.07, 0.94, 24.43], [3.63, 3.55, 25.33], [1.46, 1.37, 25.33], [0.04, 4.97, 26.12], [2.54, 2.46, 26.25], [3.69, 1.32, 26.99], [1.4, 3.61, 26.98], [3.8, 3.72, 46.7], [3.8, 1.21, 46.88], [3.81, 1.22, 44.32], [3.8, 3.72, 44.26], [3.8, 3.72, 41.71], [3.8, 1.21, 41.71], [3.8, 1.21, 39.14], [3.8, 3.72, 39.14], [3.8, 3.72, 36.57], [3.8, 1.21, 36.57], [3.8, 1.21, 34.0], [3.8, 3.72, 34.0], [3.82, 3.74, 31.42], [3.78, 1.23, 31.45], [3.74, 1.27, 28.89], [3.86, 3.79, 28.87], [1.3, 1.22, 46.7], [1.3, 3.72, 46.88], [1.3, 3.72, 44.32], [1.3, 1.21, 44.26], [1.3, 1.21, 41.71], [1.3, 3.72, 41.71], [1.3, 3.72, 39.14], [1.3, 1.21, 39.14], [1.3, 1.21, 36.57], [1.3, 3.72, 36.57], [1.3, 3.72, 34.0], [1.3, 1.21, 34.0], [1.27, 1.19, 31.42], [1.31, 3.7, 31.45], [1.35, 3.65, 28.89], [1.23, 1.14, 28.87]], "relaxed_positions_A": [[1.16, 1.18, 6.88], [3.84, 3.85, 6.88], [5.0, 2.51, 7.83], [2.5, 0.01, 7.83], [3.5, 1.51, 8.73], [1.5, 3.51, 8.72], [1.07, 1.08, 9.55], [3.94, 3.93, 9.55], [2.5, 2.51, 10.44], [5.01, 0.0, 10.46], [1.08, 3.93, 11.38], [3.93, 1.08, 11.37], [3.49, 3.49, 12.12], [1.52, 1.52, 12.12], [2.5, 0.0, 13.07], [0.0, 2.5, 13.07], [0.99, 4.02, 14.02], [4.02, 0.99, 14.02], [3.57, 3.57, 14.75], [1.44, 1.44, 14.75], [0.0, 0.0, 15.68], [2.5, 2.5, 15.68], [3.57, 1.44, 16.62], [1.44, 3.57, 16.62], [0.99, 0.99, 17.35], [4.02, 4.02, 17.35], [0.0, 2.5, 18.3], [2.5, 0.0, 18.3], [3.49, 1.52, 19.25], [1.52, 3.49, 19.25], [1.07, 1.07, 19.97], [3.94, 3.94, 19.97], [2.5, 2.5, 20.91], [0.0, 0.0, 20.91], [1.07, 3.94, 21.83], [3.94, 1.07, 21.83], [3.49, 3.48, 22.6], [1.53, 1.52, 22.6], [2.51, 0.0, 23.53], [5.01, 2.5, 23.53], [0.99, 4.01, 24.43], [4.08, 0.93, 24.42], [3.63, 3.55, 25.32], [1.46, 1.38, 25.32], [0.03, 4.97, 26.12], [2.54, 2.47, 26.26], [3.69, 1.32, 26.98], [1.39, 3.62, 26.98], [3.8, 3.72, 46.72], [3.8, 1.21, 46.9], [3.8, 1.22, 44.34], [3.8, 3.72, 44.27], [3.8, 3.72, 41.73], [3.8, 1.22, 41.73], [3.8, 1.22, 39.16], [3.8, 3.72, 39.16], [3.8, 3.72, 36.59], [3.8, 1.22, 36.59], [3.8, 1.22, 34.01], [3.8, 3.72, 34.01], [3.82, 3.74, 31.45], [3.78, 1.23, 31.45], [3.74, 1.27, 28.91], [3.86, 3.79, 28.86], [1.29, 1.22, 46.72], [1.29, 3.72, 46.9], [1.3, 3.72, 44.34], [1.29, 1.21, 44.27], [1.29, 1.22, 41.73], [1.29, 3.72, 41.73], [1.29, 3.72, 39.16], [1.29, 1.22, 39.16], [1.29, 1.22, 36.59], [1.29, 3.72, 36.59], [1.29, 3.72, 34.01], [1.29, 1.22, 34.01], [1.27, 1.2, 31.45], [1.31, 3.7, 31.45], [1.34, 3.67, 28.91], [1.22, 1.15, 28.86]], "largest_force_eV_per_A": 0.053}, "run_times": ["structure search with the learned potential PET-MAD and D3 (80 atoms): 171 s on 16 vCPUs (AMD EPYC).", "r²SCAN+rVV10 potentials and edges of a bulk crystal in our DFT code, 2 runs (2 to 12 atoms): 7 to 9 s each on 16 vCPUs (AMD EPYC, Intel Xeon).", "HSE06 band edges of a bulk crystal in our DFT code, 2 runs (2 to 12 atoms): 4 to 13 s each on 16 vCPUs (AMD EPYC).", "r²SCAN+rVV10 relaxation of a slab in our DFT code, 5 runs (32 to 80 atoms): 37 to 152 s each on 16 vCPUs (AMD EPYC).", "r²SCAN+rVV10 single point of a slab in our DFT code, 5 runs (32 to 80 atoms): 8 to 72 s each on 16 vCPUs (AMD EPYC, Intel Xeon)."]}